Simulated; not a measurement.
{"property": "local vibrational modes of a defect", "host": "bixbyite Y₂O₃", "formula": "Y2O3", "defect": "Al on a site of Y paired with Si on a site of Y", "symbol": "Al_Y–Si_Y", "charge": "+1", "space_group_of_the_host": "Ia-3", "series": ["Local modes of Si on a site of Y paired with another defect, in bixbyite Y₂O₃", "Local modes of Al_Y–Si_Y in bixbyite Y₂O₃, by charge", "Local modes of Al_Y–Si_Y(+1) across hosts"], "method": "Every value is calculated by DFT, and not measured, in the plane-wave PAW program VASP 6.6.1, and is in the meta-GGA r²SCAN unless it's under another method's name. The cell has 80 sites, on the lattice of r²SCAN in our DFT code, with one mean-value k-point, a cutoff of 500 eV and the PAW files Al, O_GW_new, Si and Y_sv. Its charge has a uniform background, and its forces no correction for that. Each run began with a rough one in PBEsol, from neutral atoms, whose mismatch in charge can set off a BRMIX warning there. The form and spin that it starts from were the lowest at this charge in HSE06, in a search of many sites, shapes and spins in our DFT code, on an earlier build, in which this charge is stable for some Fermi levels. That leaves out states whose carrier spreads into the host's bands. Such a search misses a lower form in about 4% of cases. r²SCAN relaxed that start, and moved each light atom (Si#2 and Al#1) by ±0.02 Å along three axes. The other force constants began as the perfect supercell's in r²SCAN, with guessed springs for new bonds. Those that a local mode needs were then calculated, by further moves along it, until at least 95% of it lay along calculated moves. That analysis is by our own code. To compare methods, the screened hybrid HSE06 and the GGAs PBEsol and RPBE were each set to relax the defect in that cell, and to move it there along the highest of those modes, up to three (only the highest of a degenerate set), allowing for a small change in their shape. All keep that one lattice. Each method's own would change its values. There is no dispersion term, spin–orbit coupling, temperature or zero-point expansion of the lattice.", "lab_check": "For modes of heavier atoms, r²SCAN passed a check against 45 measured lines in semiconductors, with none in an oxide. It found no mode for one. Its harmonic values of the rest were 2.0% off on average and 9% at worst, and its changes between defects in one host were 8% off, with the right sign in 269 of the 270 that were over 3%. HSE06 was about 2% off, and PBEsol and RPBE 3 to 4% too low. Over both H and heavier atoms, 45 isotope shifts were 4.6% off. Most of the measured lines were read in abstracts, reviews and tables, and no mode in a gap of the host's bands was among them.", "known_error": "In 95 defects in oxides, nitrides and other crystals with wide gaps, a cell of about twice this size changed local modes by 0.5% on average and 2.6% at most, but for one that relaxed otherwise. A 2×2×2 k-mesh changed those of about 120 defects by 0.2% on average and 3% at most. Harder PAW files at 950 eV changed 115 defects' modes by 0.5% on average and 7% at most. Moving every atom changed three defects' by at most 0.2%. A mode near a band's edge can count as local in one cell and not in another, and one can be missed if it's weakly localised, above all in a gap, or if it lies mostly on a displaced neighbour. Under 1,000 cm⁻¹ HSE06's values, which come from its forces, are now and then rough. ", "definitions": "A local mode here lies outside the perfect crystal's phonon bands (over 1% above their top, or in a gap and 2.5% clear of them), and has at least 30% of its kinetic energy on the light atoms and their neighbours. The defect's other atoms may have modes of their own, which are given apart, and only where they were calculated and lie over 2% above the bands. The point group is that of the atoms within about 3 Å of the defect, to 0.05 Å. Modes that it makes degenerate are given as one, at their mean, since the cell's shape and its k-points can split them, and can lower the point group too. Wavenumbers are harmonic unless they're called anharmonic, and are for each element's commonest isotope. Whether a mode shows in infrared absorption or Raman scattering isn't calculated. A light atom's force constants and own wavenumbers are with every other atom held, along its three principal axes, and aren't lines of a spectrum. Its quartiles are those of the wavenumbers among which its kinetic energy along that axis is shared once all atoms move. Inside the host's bands these are rough, since they rest mostly on the perfect crystal's force constants, and are no sharp lines. A small v is a vacancy.", "structure_in_r²SCAN": {"shape": "One Al lies 0.43 Å from a 6-fold site of Y, with 5 O at 1.84 to 2.06 Å. One Si lies 0.42 Å from a 6-fold site of Y, with 4 O at 1.66 to 1.69 Å. Those two atoms are 4.17 Å apart.", "point_group": "C1", "atoms_Å": {"Al#1": "0.000 0.000 0.000", "Si#2": "3.029 0.331 -2.842", "O#3": "2.346 1.478 -1.856", "O#4": "4.090 1.148 -3.863", "O#5": "2.130 -0.713 -3.816", "O#6": "4.007 -0.620 -1.844", "O#7": "-1.218 -1.099 0.834", "O#8": "0.851 -1.174 -1.154", "O#9": "-0.561 1.505 1.158", "O#10": "-0.905 1.054 -1.415", "O#11": "1.495 -0.609 1.276"}, "largest_force_left_eV/Å": 0.01}, "electrons_in_r²SCAN": {"net_spin_μB": 0, "least_gap_within_one_spin_at_the_k_point_eV": 4.21, "energies_of_other_net_spins_above_it_unrelaxed_eV": {"2 μB": 4.31}}, "top_of_the_host's_phonon_bands_in_r²SCAN": "619 cm⁻¹, from the force constants of a perfect cell of 160 sites. Those lack the long-range field of the longest longitudinal optical waves, which may lie higher, or in a gap. Without that field a gap among the optical bands can also close, and a mode in it then isn't listed.", "local_modes": [{"r²SCAN_wavenumber_cm⁻¹": 831, "degeneracy": 1, "lies": "34% above the host's phonon bands", "motion": "It mainly stretches O#3–Si#2.", "shares_of_its_kinetic_energy": {"O#3": 0.46, "Si#2": 0.45, "O#5": 0.05}, "moves_for_a_longest_of_1": {"Si#2": "0.17 -0.54 -0.49", "O#3": "-0.43 0.69 0.58", "O#4": "-0.02 0.02 0.04", "O#5": "0.14 0.23 0.20", "O#6": "0.00 0.02 0.05", "O#8": "-0.01 0.05 0.06", "O#10": "0.05 0.03 0.01"}, "changes_of_bonds_with_those_moves": {"Si#2–O#3": 1.73, "Si#2–O#4": -0.18, "Si#2–O#5": -0.85}, "direction_of_Si#2's_move": "14° from a ⟨110⟩ direction", "isotopes_in_r²SCAN": [{"change": "³⁰Si in place of ²⁸Si at Si#2", "wavenumber_cm⁻¹": 819, "shift_cm⁻¹": -12.2}, {"change": "¹⁸O in place of ¹⁶O at O#3", "wavenumber_cm⁻¹": 812, "shift_cm⁻¹": -19.3}], "by_method_cm⁻¹": {"r²SCAN": 831, "HSE06": 839, "PBEsol": 803, "RPBE": 806}, "methods'_range_as_%_of_their_mean": 4.4}, {"r²SCAN_wavenumber_cm⁻¹": 785, "degeneracy": 1, "lies": "27% above the host's phonon bands", "motion": "It mainly stretches O#4–Si#2.", "shares_of_its_kinetic_energy": {"O#4": 0.61, "Si#2": 0.33}, "moves_for_a_longest_of_1": {"Si#2": "-0.33 -0.32 0.31", "O#3": "-0.02 0.09 0.04", "O#4": "0.63 0.47 -0.62"}, "changes_of_bonds_with_those_moves": {"Si#2–O#4": 1.55, "Si#2–O#5": -0.23, "Si#2–O#6": -0.17}, "direction_of_Si#2's_move": "2° from a ⟨111⟩ direction", "isotopes_in_r²SCAN": [{"change": "³⁰Si in place of ²⁸Si at Si#2", "wavenumber_cm⁻¹": 777, "shift_cm⁻¹": -8.1}, {"change": "¹⁸O in place of ¹⁶O at O#4", "wavenumber_cm⁻¹": 760, "shift_cm⁻¹": -25.7}], "by_method_cm⁻¹": {"r²SCAN": 785, "HSE06": 789, "PBEsol": 752, "RPBE": 762}, "methods'_range_as_%_of_their_mean": 4.9}, {"r²SCAN_wavenumber_cm⁻¹": 769, "degeneracy": 1, "lies": "24% above the host's phonon bands", "motion": "It mainly stretches O#6–Si#2.", "shares_of_its_kinetic_energy": {"O#6": 0.58, "Si#2": 0.34}, "moves_for_a_longest_of_1": {"Si#2": "-0.39 0.26 -0.34", "O#4": "0.11 0.04 -0.05", "O#5": "0.08 0.03 0.07", "O#6": "0.57 -0.58 0.58", "O#8": "0.04 -0.01 0.06"}, "changes_of_bonds_with_those_moves": {"Si#2–O#3": -0.11, "Si#2–O#5": -0.35, "Si#2–O#6": 1.57}, "direction_of_Si#2's_move": "9° from a ⟨111⟩ direction", "isotopes_in_r²SCAN": [{"change": "³⁰Si in place of ²⁸Si at Si#2", "wavenumber_cm⁻¹": 761, "shift_cm⁻¹": -8.5}, {"change": "¹⁸O in place of ¹⁶O at O#6", "wavenumber_cm⁻¹": 749, "shift_cm⁻¹": -20.3}], "by_method_cm⁻¹": {"r²SCAN": 769, "HSE06": 774, "PBEsol": 736, "RPBE": 746}, "methods'_range_as_%_of_their_mean": 5.0}, {"r²SCAN_wavenumber_cm⁻¹": 738, "degeneracy": 1, "lies": "19% above the host's phonon bands", "motion": "It mainly stretches O#5–Si#2.", "shares_of_its_kinetic_energy": {"O#5": 0.5, "Si#2": 0.18, "O#3": 0.16, "O#6": 0.07, "O#4": 0.04}, "moves_for_a_longest_of_1": {"Si#2": "0.38 0.21 0.15", "O#3": "-0.33 0.38 0.28", "O#4": "0.14 0.12 -0.21", "O#5": "-0.60 -0.61 -0.52", "O#6": "0.15 -0.26 0.21", "O#8": "-0.04 -0.05 -0.08"}, "changes_of_bonds_with_those_moves": {"Si#2–O#3": 0.49, "Si#2–O#5": 1.41, "Si#2–O#6": 0.17}, "isotopes_in_r²SCAN": [{"change": "³⁰Si in place of ²⁸Si at Si#2", "wavenumber_cm⁻¹": 732, "shift_cm⁻¹": -5.2}, {"change": "¹⁸O in place of ¹⁶O at O#5", "wavenumber_cm⁻¹": 717, "shift_cm⁻¹": -20.7}]}, {"r²SCAN_wavenumber_cm⁻¹": 648, "degeneracy": 1, "lies": "5% above the host's phonon bands, but so near them that the longest longitudinal optical waves, which the cell lacks, may reach it", "motion": "It's mostly a motion of other atoms, with under a tenth of its kinetic energy on Si#2 and Al#1.", "shares_of_its_kinetic_energy": {"O#8": 0.35, "O#7": 0.33, "O#11": 0.07, "Al#1": 0.07, "O#9": 0.03, "O#10": 0.02}, "moves_for_a_longest_of_1": {"Al#1": "0.10 0.32 0.08", "Si#2": "-0.02 -0.06 -0.06", "O#3": "0.00 0.08 0.02", "O#5": "0.05 0.03 0.13", "O#6": "0.00 -0.01 -0.05", "O#7": "-0.63 -0.72 0.10", "O#8": "0.10 -0.56 -0.83", "O#9": "-0.02 0.25 0.17", "O#10": "-0.11 0.05 -0.21", "O#11": "0.32 -0.01 0.33"}, "changes_of_bonds_with_those_moves": {"Si#2–O#3": 0.13, "Si#2–O#5": -0.2, "Al#1–O#7": 1.11, "Al#1–O#8": 1.13, "Al#1–O#10": 0.16, "Al#1–O#11": 0.41}}], "light_atoms_in_r²SCAN": [{"atom": "Si#2", "neighbours_Å": {"O#3": 1.659, "O#4": 1.685, "O#5": 1.688, "O#6": 1.69}, "principal_axes": [{"axis": "0.12 -0.73 -0.68", "force_constant_eV/Å²": 40.3, "own_wavenumber_cm⁻¹": 626, "quartiles_cm⁻¹": [240, 580, 830]}, {"axis": "-0.37 -0.66 0.65", "force_constant_eV/Å²": 33.6, "own_wavenumber_cm⁻¹": 572, "quartiles_cm⁻¹": [260, 490, 790]}, {"axis": "0.92 -0.18 0.35", "force_constant_eV/Å²": 32.3, "own_wavenumber_cm⁻¹": 561, "quartiles_cm⁻¹": [240, 510, 770]}]}, {"atom": "Al#1", "neighbours_Å": {"O#7": 1.841, "O#8": 1.853, "O#9": 1.98, "O#10": 1.983, "O#11": 2.058}, "principal_axes": [{"axis": "0.73 0.23 -0.64", "force_constant_eV/Å²": 19.9, "own_wavenumber_cm⁻¹": 448, "quartiles_cm⁻¹": [280, 450, 550]}, {"axis": "-0.10 0.97 0.24", "force_constant_eV/Å²": 16.7, "own_wavenumber_cm⁻¹": 410, "quartiles_cm⁻¹": [300, 390, 450]}, {"axis": "-0.68 0.11 -0.73", "force_constant_eV/Å²": 9.1, "own_wavenumber_cm⁻¹": 303, "quartiles_cm⁻¹": [180, 250, 340]}]}], "bonds_by_method_Å": {"mean from Si#2 to O#3, O#4, O#5 and O#6": {"r²SCAN": 1.68, "HSE06": 1.678, "PBEsol": 1.694, "RPBE": 1.694}, "mean from Al#1 to O#7 and O#8": {"r²SCAN": 1.847, "HSE06": 1.845, "PBEsol": 1.858, "RPBE": 1.861}}, "host_crystal": {"primitive_cell_Å": ["5.3045 5.3045 5.3045", "5.3045 -5.3045 -5.3045", "-5.3045 5.3045 -5.3045"], "supercell_matrices": {"80 sites": [[1, 0, 1], [0, 1, 1], [-1, -1, 0]]}}, "run_times": ["r²SCAN relaxation, force constants and local modes, in VASP, in the small cell (80 atoms): 6,885 s on 16 vCPUs (Intel Xeon).", "HSE06 relaxation and displacements, in VASP, in the small cell (80 atoms): 3,887 s on 32 vCPUs (Intel Xeon).", "PBEsol relaxation and displacements, in VASP, in the small cell (80 atoms): 956 s on 16 vCPUs (AMD EPYC).", "RPBE relaxation and displacements, in VASP, in the small cell (80 atoms): 1,034 s on 16 vCPUs (Intel Xeon).", "r²SCAN single point at another spin, in VASP, in the small cell (80 atoms): 368 s on 16 vCPUs (AMD EPYC)."]}